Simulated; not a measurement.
{"formula": "BaCu2Sb4", "space_group": "Fddd", "property": "Bader charges", "method": {"name": "r²SCAN+rVV10, with Bader's analysis of the density", "program": "our DFT code", "known_error": "In our tests on over 100 crystals, our DFT code's and VASP's mean charges of an element differed by 0.01 e in the median, and by about 0.3 e at most, in perchlorates, where our DFT code's match a calculation with all the electrons."}, "notes": ["A Bader charge is not an oxidation state: in a salt it's usually smaller, and in an alloy it also counts how the atoms share the space.", "Our own script averages the atoms' charges, and gives any maximum of the density on a bond between two like atoms of a non-metal or metalloid to those atoms.", "Electrons between the atoms, as in an electride, count as an atom's unless the density has a maximum there.", "The values leave out spin–orbit coupling."], "structure": {"origin_choice": 2, "cell": {"a": 6.389, "b": 11.025, "c": 22.657}, "sites": [["Ba", "8a", 0.125, 0.125, 0.125], ["Cu", "16g", 0.125, 0.125, 0.4934], ["Sb", "32h", 0.0622, 0.3017, 0.5656]], "relaxed_in": "r²SCAN+rVV10", "starting_structure": "a guess, made by putting other elements into another crystal's structure, and relaxing or resizing it with learned potentials"}, "values": {"mean_charges_e": {"Ba": 1.4, "Cu": -0.06, "Sb": -0.32}, "mean_basin_volumes_Å3": {"Ba": 31.1, "Cu": 17.9, "Sb": 33.2}}, "ground_state": {"method": "r²SCAN+rVV10", "program": "our DFT code", "energy_above_hull_meV_per_atom": 98, "magnetic_order": "none"}, "run_times": {"this_property": ["Our DFT code, r²SCAN+rVV10 single point with Bader charges (14 atoms, 256 k-points): 28 s on 16 vCPUs (Intel Xeon)."]}}